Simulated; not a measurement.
{"formula": "Y3GeC", "space_group": "Pnma", "property": "orbital make-up of the electronic states", "method": {"name": "r²SCAN, with Löwdin's projections of the states", "program": "our DFT code", "known_error": "In our tests on 61 crystals, our DFT code and VASP agreed within 0.05 eV on a centre and 1 point on a share nine times in ten, but another choice of orbitals often changes a share by 10 to 60% of itself, and typically moves a centre by 0.1 eV, or by 0.3 for an early metal's d and 0.7 for a metal's p."}, "notes": ["Our DFT code projects the states on free atoms' orbitals, made orthogonal by Löwdin's method, and our own script averages over energy, so counts and shares are approximate.", "A shell's centre is the mean energy of the middle 80% of its filled states, over all its element's atoms, and its marks are the means around their 10% and 90% points. Its count includes its share of the bonds, so a formally empty shell has one too.", "Energies are from the Fermi level, and states are counted down to −17 eV. A shell may have gaps between its marks, so its centre is a mean and needn't be a level. Weight in a distant band can pull a mark far out, and the centre too.", "Densities of states are of both spins, and are converged to about 5%, except beside narrow peaks and in dips. Those at the Fermi level are averaged over about 0.1 eV, so beside a steep edge they take in its tail.", "The rest of the states lies in shells that aren't named, such as most elements' outer s, or in no orbital, as between the atoms. Most metals' empty p shells aren't projected on, so their neighbours' counts and shares take in part of that weight.", "The d shell of Y is wide enough to take in part of the neighbours' states, so its weight in the filled states and at the Fermi level can be too high."], "caution": "The crystal's structure or ground state is in some doubt; see the notes after the results.", "structure": {"cell": {"a": 7.134, "b": 9.623, "c": 6.514}, "sites": [["Y", "4c", 0.0303, 0.25, 0.0945], ["Y", "8d", 0.1931, 0.0456, 0.6886], ["Ge", "4c", 0.4203, 0.25, 0.9635], ["C", "4a", 0, 0, 0]], "relaxed_in": "r²SCAN", "starting_structure": "a guess, made by putting other elements into another crystal's structure, and relaxing or resizing it with learned potentials"}, "values": {"filled_shells": {"Y 4d": {"electrons_per_atom": 1.9, "centre_eV": null, "lower_mark_eV": null, "upper_mark_eV": -0.5}, "Ge 4s": {"electrons_per_atom": 1.4, "centre_eV": -8.48, "lower_mark_eV": -8.7, "upper_mark_eV": -7.7}, "Ge 4p": {"electrons_per_atom": 3.3, "centre_eV": -2.23, "lower_mark_eV": -3.5, "upper_mark_eV": -1.3}, "C 2p": {"electrons_per_atom": 3.4, "centre_eV": -2.03, "lower_mark_eV": -3.4, "upper_mark_eV": -1.2}}, "states_at_the_fermi_level_per_eV_per_atom": 0.45, "mean_states_per_eV_per_atom_in_ranges_from_the_fermi_level": {"−1.5 to 0 eV": 0.41, "−0.3 to 0 eV": 0.36, "0 to 0.3 eV": 0.63, "0 to 1.5 eV": 0.67}, "shares_at_the_fermi_level_percent": {"Y 4d": 80, "Ge 4p": 6, "C 2p": 4, "Ge 4s": 1, "the rest": 9}, "states_at_the_fermi_level_per_eV_per_atom_of_its_element": {"Y 4d": 0.6, "Ge 4s": 0.016, "Ge 4p": 0.14, "C 2p": 0.085}}, "ground_state": {"method": "r²SCAN", "program": "our DFT code", "energy_above_hull_meV_per_atom": 14, "magnetic_order": "ferromagnetic"}, "notes_on_the_results": {"notes": ["Part of Y 4d lies far down, among the s bands, which pull its lower mark down to −7.3 eV, and can pull its centre too, which comes out at −2.36 eV, so neither is given as a value.", "Within 1.5 eV of the Fermi level the density of states, per eV and atom and averaged over about 0.1 eV, is highest (0.91) at +0.70 eV. It stays above half of that from +0.03 to +1.33 eV. Within 1.5 eV of the Fermi level it is lowest (0.12) at −0.75 eV.", "The remaining notes are on the crystal's structure and ground state.", "Learned potentials relaxed some other structures of this formula and put them higher, and DFT didn't calculate them, so one may still be lower.", "DFT often gives a metal weak moments that the real one lacks, so this one's may not be real."]}, "run_times": {"this_property": ["Our DFT code, r²SCAN single point with density of states (20 atoms, 120 k-points, 630-point k-mesh for the density of states, spin-polarised): 2.3 min on 16 vCPUs (AMD EPYC)."]}}